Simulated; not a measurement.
{"series": "Pairs of an interstitial H with a defect between the sites in monoclinic ZrO2, at the charge 0", "what_changes": "the partner", "about": "These values are gathered from the members' own records, and the series may have further members that aren't given here. A pair of members is compared in the methods that have both. The methods disagree on it if two put it in opposite orders, each by more than any stated margin, and it's otherwise too close to tell if one is within that margin. Signs are counted likewise. A percentage is null where the mean size is within the margin. Agreement between methods doesn't show that they're right.", "quantities": [{"quantity": "the relaxation volume, in Å³", "methods_and_checks": ["Plane-wave PAW DFT, from supercells' stresses, with each method on its own lattice. Against measurements, and as a share of their mean size, HSE06 missed the volumes of 12 dopants in Si, Ge, GaAs and diamond by 20% on average, the pressure shifts of 16 levels in Si, Ge, GaAs and InP by 19%, and the traceless dipoles of 6 defects in Si and diamond by 26%, with every clear sign right. Most of those levels' shifts are largely the band's own. No other host was checked, and so no oxide or nitride."], "members": [{"member": "an interstitial F", "HSE06": 3.8, "DD-r²SCAN": 4.8, "r²SCAN": 5.1}, {"member": "an interstitial H", "HSE06": 3.0, "DD-r²SCAN": 3.5, "r²SCAN": 3.7}], "agreement": {"margin": 0.7, "all methods": {"on_each_member's_sign": {"agree": 2, "disagree": 0}, "on_each_pair's_order": {"agree": 1, "disagree": 0}}, "DD-r²SCAN against HSE06": {"on_each_member's_sign": {"agree": 2, "disagree": 0}, "on_each_pair's_order": {"agree": 1, "disagree": 0}, "mean_difference": 0.75, "mean_absolute_difference_as_percent_of_the_mean_size": 22.1, "mean_absolute_difference_in_changes_between_members_as_percent_of_their_mean_size": 62.5}, "r²SCAN against HSE06": {"on_each_member's_sign": {"agree": 2, "disagree": 0}, "on_each_pair's_order": {"agree": 1, "disagree": 0}, "mean_difference": 1.0, "mean_absolute_difference_as_percent_of_the_mean_size": 29.4, "mean_absolute_difference_in_changes_between_members_as_percent_of_their_mean_size": 75.0}}}]}